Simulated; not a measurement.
{"formula": "Mn4P6ON12", "space_group": "I-43m", "property": "a calculation that gave no result", "of": {"calculation": "magnetocrystalline anisotropy", "settings": {"functional": "r2SCAN", "self-consistent": false}}, "method": {"name": "magnetocrystalline anisotropy, for the crystal as relaxed in r²SCAN", "program": "dft"}, "notes": ["The remaining notes are on the crystal's structure and ground state.", "r²SCAN can choose the wrong magnetic order, or give one to a crystal that really has none."], "caution": "The crystal's structure or ground state is in some doubt; see the notes after the results.", "structure": {"cell": {"a": 8.143}, "sites": [["Mn", "8c", 0.1473, 0.1473, 0.1473], ["P", "12d", 0.25, 0.5, 0], ["O", "2a", 0, 0, 0], ["N", "24g", 0.1398, 0.1398, 0.4082]], "relaxed_in": "r²SCAN", "starting_structure": "a guess, made by putting other elements into another crystal's structure, and relaxing or resizing it with learned potentials"}, "ground_state": {"method": "r²SCAN", "program": "dft", "energy_above_hull_meV_per_atom": 0, "magnetic_order": "antiferromagnetic"}, "notes_on_the_results": {"notes": ["The anisotropy is not settled, since spin–orbit coupling cants the spins or mixes the levels too strongly for second variation to hold. Second variation gives K = −3.80 MJ/m³, which isn't given as a value. Spin–orbit coupling is added to the collinear state by second variation. In r²SCAN the spin moments within atomic spheres are Mn ±4.02 μB. Without spin–orbit coupling, and on a rough k-mesh, the gap is about 3.0 eV. The finest k-mesh has 256 points, with 151 empty bands and a smearing of 0.05 eV.", "The remaining notes are on the crystal's structure and ground state.", "In its magnetic order, a distortion strains the crystal by up to 0.4% and shifts atoms by up to 0.02 Å, which is averaged out in the structure that is given.", "Without a U, the gap in r²SCAN of a compound with moments on an open d shell can be several times too narrow."]}, "run_times": {"this_calculation": ["r²SCAN single point with force-theorem magnetic anisotropy (23 atoms, 32 k-points, spin-polarised): 2.1 min on 4 vCPUs (AMD EPYC).", "r²SCAN single point with force-theorem magnetic anisotropy (23 atoms, 32 k-points, 256-point k-mesh for the non-self-consistent bands, spin-polarised): 1.9 min on 16 vCPUs (AMD EPYC).", "pymatgen, Ewald sums of magnetic dipoles: 1 s on 4 vCPUs (AMD EPYC).", "Together these used 40 vCPU-minutes."]}}